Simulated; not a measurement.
{"material": "Fm-3m RbBr(110) on F-43m SiGe(110)", "family": "junctions of semiconductors and insulators", "design": {"substrate": "SiGe", "film": "RbBr", "fit": 1}, "method": "One abrupt interface between two stoichiometric slabs in vacuum, at 0 K, with the film strained to the substrate. Indices are on the axes of each space group's standard setting. Each crystal was relaxed beforehand in r²SCAN+rVV10 in VASP. The learned potential PET-MAD ranked its faces and endings, and with D3 chose the arrangement, and but for magnetic metals and some other magnets set the film's thinning and inner displacements and each slab's far face, which DFT holds as they are. r²SCAN+rVV10 in our DFT code (PAW, 480 eV, dipole correction) relaxed up to 6 Å on each side of the interface, and the same atoms of each slab alone, for up to three pairs of endings. The values are those of the pair with the highest work of separation less the cost of its two cuts, which is the potential's less what the bare slabs gain in DFT. Band edges are those of the unstrained bulk crystals in HSE06, plus any spin–orbit shift from r²SCAN in VASP, lined up by the atoms' potentials in each slab's middle, and followed to the interface along any field there.", "check_against_measurements": {"summary": "The valence offsets were compared with published measurements on 103 pairs, whatever face was measured, and the conduction offsets on 40, many of them derived from measured gaps. They were 0.91 and 0.93 eV off (root mean square). Half of the valence offsets were within 0.38 eV, but 19 missed by over 1 eV, and the worst by 3.9 eV. Sorted afterwards, those with a face that is said to be made neutral by a partly filled plane, or with a warning of a field, did no better than predicting no change, and those with a gap of over 6 eV were about 1.2 eV off. The work and the dipole are unchecked. About a fifth of the library was added after this comparison: most of its magnets, ordered alloys and semimetals, every crystal of over 24 atoms, and those with Pr, Nd or a noble gas.", "properties": {"valence offset": {"bar": "missed, with a mean error in a change of 0.92 eV, against a bar of 0.35 and 1.76 for predicting no change", "least_change_taken_as_resolved": "0.95 eV"}, "conduction offset": {"bar": "missed, with a mean error in a change of 0.70 eV, against a bar of 0.35 and 1.42 for predicting no change", "least_change_taken_as_resolved": "0.95 eV"}}}, "known_limit": "Our DFT code often warns that a k-mesh, which is shifted off Γ, lacks the crystal's symmetry. For 107 bulk crystals with that warning, the HSE06 gaps were within 0.1 eV of VASP's. Its effect on the slabs is untested.", "warnings": ["Nothing tests how far the two crystals would react in time, or whether this interface could be grown. Other faces, endings or oxygen contents can give very different values."], "caution": "Some of these results are doubtful; see the notes after them.", "substrate": {"formula": "SiGe", "space_group": "F-43m", "lattice_lengths_A": [5.53, 5.53, 5.53], "face": "(110)", "cells_in_the_ending": 1, "outer_planes_before_relaxing": "SiGe, SiGe at 2.0 Å", "on_the_relaxed_bare_face": "each element's outermost atom lies at a depth of 0.0 Å for Ge and 0.8 Å for Si", "hse06_gap_eV": 1.01, "r2scan_rvv10_gap_without_spin_orbit_coupling_eV": 0.72, "spin_orbit_coupling_included": true, "bare_ionisation_energy_eV": 5.11, "bare_electron_affinity_eV": 4.1}, "film": {"formula": "RbBr", "space_group": "Fm-3m", "lattice_lengths_A": [6.857, 6.857, 6.857], "face": "(110)", "cells_in_the_ending": 1, "outer_planes_before_relaxing": "RbBr, RbBr at 2.4 Å", "on_the_relaxed_bare_face": "each element's outermost atom lies at a depth of 0.0 Å for Br and 0.0 Å for Rb", "note": "The lattice lengths are the unstrained crystal's, and the bare levels the strained film's.", "hse06_gap_eV": 5.36, "r2scan_rvv10_gap_without_spin_orbit_coupling_eV": 4.85, "spin_orbit_coupling_included": true, "bare_ionisation_energy_eV": 6.38, "bare_electron_affinity_eV": 1.02}, "fit": "2 cells of RbBr(110) on 3 of SiGe(110), with [001] along [1-1-2], in 64.9 Å² and 110 atoms; the film is strained by −1.2% and −1.2% in the plane and +1.0% along its normal", "values": {"valence_offset_eV": -3.49, "conduction_offset_eV": 0.86, "work_of_separation_J_per_m2": 0.27, "shortest_distance_across_A": 2.4, "interface_dipole_eV": -2.22, "alignment": "straddling (type I), with the lower conduction edge in SiGe and the higher valence edge in SiGe"}, "standard_errors": {}, "definitions": {"valence_offset_eV": "The film's valence edge less the substrate's.", "conduction_offset_eV": "The film's conduction edge less the substrate's.", "work_of_separation_J_per_m2": "The energy to part the interface into two relaxed slabs, with the film still strained.", "shortest_distance_across_A": "The shortest distance between an atom of the substrate and one of the film.", "interface_dipole_eV": "How far joining raises the film's levels against the substrate's, from where a common vacuum level puts them."}, "search": ["the learned potential PET-MAD, with D3's dispersion, relaxed 32 placings, and has a work of separation of 0.32 J/m² for this one", "SiGe ends, before relaxing and in one cell of its face, in SiGe, SiGe at 2.0 Å", "RbBr ends, before relaxing and in one cell of its face, in RbBr, RbBr at 2.4 Å", "the far face of SiGe, away from the interface, is capped with hydrogen, which the count of atoms includes"], "other_endings": [], "bonding": "shortest distance across 2.40 Å (Br–Si, the film's atom first); contacts within 1.17 times their covalent radii and 0.7 Å of both atoms' shortest: Br–Si 1.5 per nm² at 2.40 Å, Rb–Ge 3.1 per nm² at 3.27–3.58 Å, Rb–Si 3.1 per nm² at 3.43–3.67 Å", "structure": {"cell_A": [[3.911, 5.53, 0.0], [-7.821, 5.53, 0.0], [0.0, 0.0, 56.0]], "symbols": "Ge Si Ge Si Ge Si Ge Si Ge Si Ge Si Ge Si Ge Si Ge Si Ge Si Ge Si Ge Si H H Ge Si Ge Si Ge Si Ge Si Ge Si Ge Si Ge Si Ge Si Ge Si Ge Si Ge Si Ge Si H H Ge Si Ge Si Ge Si Ge Si Ge Si Ge Si Ge Si Ge Si Ge Si Ge Si Ge Si Ge Si H H Rb Br Rb Br Rb Br Rb Br Rb Br Rb Br Rb Br Rb Br Rb Br Rb Br Rb Br Rb Br Rb Br Rb Br Rb Br Rb Br", "substrate_atoms": 78, "positions_from_the_learned_potential_A": [[-1.95, 8.28, 8.01], [0.01, 6.93, 7.99], [-3.9, 5.53, 9.93], [-5.86, 4.15, 9.93], [-1.95, 8.3, 11.88], [-3.91, 6.91, 11.88], [-3.91, 5.53, 13.84], [-1.96, 9.68, 13.84], [-1.96, 8.3, 15.79], [-3.91, 6.91, 15.79], [-3.91, 11.06, 17.75], [-1.96, 9.68, 17.75], [-1.96, 8.3, 19.7], [-3.91, 6.91, 19.7], [-3.91, 5.53, 21.66], [-1.96, 9.68, 21.66], [-1.96, 8.3, 23.62], [-3.91, 6.91, 23.62], [-3.92, 5.54, 25.59], [-1.97, 9.68, 25.55], [-1.94, 8.2, 27.44], [-3.95, 6.9, 27.6], [-3.75, 5.19, 29.32], [-5.95, 4.45, 28.96], [-1.95, 9.17, 6.76], [0.01, 6.05, 6.79], [-5.86, 8.28, 8.01], [-3.9, 6.93, 7.99], [-7.81, 5.53, 9.93], [1.96, 4.15, 9.93], [-5.86, 8.3, 11.88], [0.0, 1.38, 11.88], [0.0, 0.0, 13.84], [1.96, 4.15, 13.84], [1.96, 2.77, 15.79], [0.0, 1.38, 15.79], [-0.0, 5.53, 17.75], [1.96, 4.15, 17.75], [-5.87, 8.3, 19.7], [-0.0, 1.38, 19.7], [0.0, 0.0, 21.66], [1.96, 4.15, 21.66], [-5.87, 8.3, 23.62], [-0.0, 1.38, 23.62], [-0.0, 0.02, 25.58], [1.96, 4.14, 25.59], [1.93, 2.8, 27.59], [-0.02, 1.4, 27.56], [0.04, 0.22, 29.65], [1.88, 4.45, 29.38], [1.96, 3.64, 6.76], [-3.9, 6.05, 6.79], [-1.95, 2.75, 8.01], [0.01, 1.4, 7.99], [0.01, 5.53, 9.93], [-1.95, 4.15, 9.93], [-1.95, 2.77, 11.88], [0.0, 6.91, 11.88], [-0.0, 5.53, 13.84], [-1.96, 4.15, 13.84], [-1.96, 2.77, 15.79], [-0.0, 6.91, 15.79], [-3.91, 5.53, 17.75], [-1.96, 4.15, 17.75], [-1.96, 2.77, 19.7], [0.0, 6.91, 19.7], [-0.0, 5.53, 21.66], [-1.96, 4.15, 21.66], [-1.96, 2.77, 23.62], [0.0, 6.91, 23.62], [0.01, 5.53, 25.59], [-1.96, 4.15, 25.58], [-1.97, 2.82, 27.56], [0.04, 6.86, 27.6], [-0.1, 5.79, 29.75], [-1.76, 3.91, 29.73], [-1.95, 3.64, 6.76], [0.01, 0.52, 6.79], [-1.77, 4.86, 49.23], [0.2, 7.61, 49.24], [2.15, 6.24, 46.88], [0.19, 3.48, 46.88], [-1.77, 4.85, 44.4], [0.19, 7.62, 44.4], [2.14, 6.23, 41.95], [0.19, 3.47, 41.95], [-1.77, 4.85, 39.5], [0.19, 7.62, 39.5], [2.14, 6.23, 37.05], [0.19, 3.47, 37.05], [-1.79, 4.85, 34.55], [0.11, 7.62, 34.64], [-1.65, 1.25, 32.28], [1.88, 3.24, 31.41], [-5.68, 7.62, 49.23], [-3.72, 10.38, 49.24], [-1.76, 9.0, 46.88], [-3.72, 6.25, 46.88], [-5.68, 7.62, 44.4], [-3.72, 10.38, 44.4], [-1.77, 9.0, 41.95], [-3.72, 6.23, 41.95], [-5.68, 7.62, 39.5], [-3.72, 10.38, 39.5], [-1.77, 9.0, 37.05], [-3.72, 6.23, 37.05], [-5.58, 7.59, 34.61], [-3.73, 10.45, 34.59], [-1.99, 8.69, 32.11], [-3.85, 5.9, 32.16]], "relaxed_positions_A": [[-1.95, 8.28, 8.01], [0.01, 6.93, 7.99], [-3.9, 5.53, 9.93], [-5.86, 4.15, 9.93], [-1.95, 8.3, 11.88], [-3.91, 6.91, 11.88], [-3.91, 5.53, 13.84], [-1.96, 9.68, 13.84], [-1.96, 8.3, 15.79], [-3.91, 6.91, 15.79], [-3.91, 11.06, 17.75], [-1.96, 9.68, 17.75], [-1.96, 8.3, 19.7], [-3.91, 6.91, 19.7], [-3.91, 5.53, 21.66], [-1.96, 9.68, 21.66], [-1.96, 8.3, 23.62], [-3.91, 6.91, 23.62], [-3.9, 5.51, 25.58], [-1.98, 9.7, 25.54], [-1.92, 8.19, 27.42], [-3.94, 6.91, 27.56], [-3.73, 5.16, 29.26], [-5.97, 4.46, 28.9], [-1.95, 9.17, 6.76], [0.01, 6.05, 6.79], [-5.86, 8.28, 8.01], [-3.9, 6.93, 7.99], [-7.81, 5.53, 9.93], [1.96, 4.15, 9.93], [-5.86, 8.3, 11.88], [0.0, 1.38, 11.88], [0.0, 0.0, 13.84], [1.96, 4.15, 13.84], [1.96, 2.77, 15.79], [0.0, 1.38, 15.79], [0.0, 5.53, 17.75], [1.96, 4.15, 17.75], [-5.87, 8.3, 19.7], [0.0, 1.38, 19.7], [0.0, 0.0, 21.66], [1.96, 4.15, 21.66], [-5.87, 8.3, 23.62], [0.0, 1.38, 23.62], [-0.02, 0.03, 25.59], [1.96, 4.14, 25.58], [1.93, 2.79, 27.58], [-0.0, 1.4, 27.56], [0.03, 0.2, 29.68], [1.89, 4.44, 29.35], [1.96, 3.64, 6.76], [-3.9, 6.05, 6.79], [-1.95, 2.75, 8.01], [0.01, 1.4, 7.99], [0.01, 5.53, 9.93], [-1.95, 4.15, 9.93], [-1.95, 2.77, 11.88], [0.0, 6.91, 11.88], [0.0, 5.53, 13.84], [-1.96, 4.15, 13.84], [-1.96, 2.77, 15.79], [0.0, 6.91, 15.79], [-3.91, 5.53, 17.75], [-1.96, 4.15, 17.75], [-1.96, 2.77, 19.7], [0.0, 6.91, 19.7], [0.0, 5.53, 21.66], [-1.96, 4.15, 21.66], [-1.96, 2.77, 23.62], [0.0, 6.91, 23.62], [0.01, 5.54, 25.58], [-1.93, 4.13, 25.59], [-1.98, 2.83, 27.6], [0.05, 6.86, 27.58], [-0.09, 5.76, 29.7], [-1.74, 3.93, 29.79], [-1.95, 3.64, 6.76], [0.01, 0.52, 6.79], [-1.79, 4.87, 49.18], [0.17, 7.62, 49.2], [2.13, 6.25, 46.83], [0.17, 3.49, 46.84], [-1.79, 4.86, 44.35], [0.17, 7.63, 44.35], [2.12, 6.24, 41.9], [0.17, 3.48, 41.9], [-1.79, 4.86, 39.45], [0.17, 7.63, 39.45], [2.12, 6.24, 37.0], [0.17, 3.48, 37.0], [-1.8, 4.84, 34.5], [0.09, 7.63, 34.65], [-1.7, 1.23, 32.26], [1.87, 3.27, 31.44], [-5.71, 7.63, 49.18], [-3.74, 10.39, 49.2], [-1.78, 9.01, 46.83], [-3.74, 6.26, 46.84], [-5.7, 7.63, 44.35], [-3.74, 10.39, 44.35], [-1.79, 9.01, 41.9], [-3.74, 6.24, 41.9], [-5.7, 7.63, 39.45], [-3.74, 10.39, 39.45], [-1.79, 9.01, 37.0], [-3.74, 6.24, 37.0], [-5.6, 7.59, 34.55], [-3.74, 10.44, 34.59], [-2.0, 8.7, 32.08], [-3.88, 5.9, 32.14]], "largest_force_eV_per_A": 0.023}, "notes_on_the_results": {"warnings": ["Alone, the slab of SiGe has states deep in its gap, as a face that isn't fully reconstructed does. Its bare levels, the dipole and the work may therefore be far from a real surface's, and so may the line-up where the crystals hardly bond.", "The joined cell has rearranged, moving an atom of Br in RbBr by 1.8 Å, and another search could end elsewhere."]}, "run_times": ["structure search with the learned potential PET-MAD and D3 (110 atoms): 176 s on 16 vCPUs (AMD EPYC).", "r²SCAN+rVV10 potentials and edges of a bulk crystal in our DFT code, 2 runs (2 atoms): 3 to 4 s each on 16 vCPUs (AMD EPYC).", "HSE06 band edges of a bulk crystal in our DFT code, 2 runs (2 atoms): 4 to 5 s each on 16 vCPUs (AMD EPYC).", "r²SCAN+rVV10 relaxation of a slab in our DFT code, 3 runs (32 to 110 atoms): 25 to 208 s each on 16 vCPUs (Intel Xeon).", "r²SCAN+rVV10 single point of a slab in our DFT code, 3 runs (32 to 110 atoms): 57 to 93 s each on 16 vCPUs (Intel Xeon)."]}